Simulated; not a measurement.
{"property": "binding of a point defect to a dislocation", "host": "Nb", "host_structure": "bcc", "dislocation": "1/2⟨111⟩ screw dislocation", "burgers_vector": "1/2⟨111⟩, 2.83 Å long", "line": "⟨111⟩", "defect": "Y in place of Nb", "series": ["Substitutes for Nb, and its vacancy, at the 1/2⟨111⟩ screw dislocation in Nb, by defect", "Y in place of Nb at the dislocations of Nb, by dislocation", "Substitutional Y at the 1/2⟨111⟩ screw dislocation in bcc elements, by host"], "definition": "The defect's energy in the perfect crystal less that at its best place found at the core, each over the same cell without it, so that a positive value means attraction. The defect is defined by the atoms added and removed, and may take any shape.", "cell": "A periodic cell of 405 atoms, 8.5 Å long along the line, has two straight dislocations of opposite sign. Each lies 20 Å from the nearest other, and the cell was strained to cancel its mean normal stresses across the line, which leaves shear stresses of up to 0.1 GPa. One dislocation takes the defect.", "method": "Plane-wave PAW DFT in our DFT code, at 0 K, with no vibrations or spin–orbit coupling. Every run has a cutoff of 330 eV (the middle of its fade, and below the program's default for many elements) and Gaussian smearing of 0.25 eV. PBEsol relaxed the structures, at its own lattice. The values in r²SCAN and RPBE are single points on those, scaled to each one's own volume. Each supercell's energy follows our DFT code's search for lower electronic states, magnetic ones included. The reference is a perfect supercell of 216 atoms with the same length along the line. Forces are under 0.02 eV/Å, with the atoms over 11 Å across the line from the defect held, on a 1×1×2 k-mesh that is shifted by a quarter step. Half-shifted meshes of 2×2×7 and 3×3×7 in the two cells, run from the same moments with no new search, change PBEsol's binding by +0.03 eV, which is added to each method's value. They also decide between places within 0.08 eV.", "search": "At the core the learned potential PET-MAD made 31 relaxations, from unlike sites and from random leaps. DFT relaxed 4 structures: the lowest of those and some sites picked for their strain or bonding. The perfect crystal was searched likewise, with 1 in DFT.", "known_errors": "This kind of calculation narrowly missed its check against measurements. r²SCAN gave 9 of 13 bindings within a factor of 1.5 (median error 18%), while H in Al, N in Fe, O in Ta and Ag in Al were 36 to 70% too weak. Differences between like cases had 13 of 16 signs right, but a median error of 53%, where 50% was allowed. That covers only the hosts Al, Fe, Ni, Cu, Ag, Ta and W. In a test with embedded-atom potentials, this cell bound a vacancy 1% more strongly in W and 7% more strongly in Fe than a cell over twice as wide. In 5 DFT repeats, a line at least half as long again changed the binding by 0.015 eV (3%) on average. In 11 random cases, a search twice as wide and from another seed changed none by over 0.03 eV (3%). On nine bindings in Al, Cu, Mo and W, eight of them in smaller cells, r²SCAN in VASP differed by 0.012 eV (2%) on average, and by at most 0.035 eV (9%). On 27 in Al, Nb and Ta it differed by 0.029 eV (4%) on average, and most for Fe, whose moments differed too: by 0.12 eV (14%) in Ta, and by 0.23 eV in Nb, where our DFT code found no binding. In 58 tests of r²SCAN, PBEsol and RPBE on small cells, these settings gave forces within 0.5% of those at 600 eV with the default cores.", "binding_energy_eV": {"PBEsol": 0.41, "r²SCAN": 0.37, "RPBE": 0.36}, "agreement": "All find attraction. They span 0.05 eV, or 13% of their mean size.", "by_place": {"about": "PBEsol's binding at each unlike place that it relaxed, on the relaxations' mesh, plus the finer meshes' change of the best place's binding. So the other rows can be 0.1 eV off.", "columns": ["x from the core's middle (Å)", "y", "the clean site's volume (% over the crystal's)", "nearest atoms", "binding (eV)"], "rows": [[-1.2, -0.6, 2.8, "12 Nb at 2.87–3.41 Å", 0.41], [-2.5, 1.7, 0.8, "12 Nb at 2.85–3.40 Å", 0.25], [9.7, -9.7, 0.1, "14 Nb at 2.93–3.33 Å", 0.05, "between the dislocations"], [1.5, 8.8, -0.6, "14 Nb at 2.86–3.38 Å", -0.03]]}, "structures_in_PBEsol": {"about": "Of the main states. Atoms are given in Å from the guest, with z along the line, and at the core y normal to {110}. The crystal's nearest neighbours are 2.83 Å apart. A Löwdin charge depends on its basis, and suits only a comparison of the two places.", "clean_core": {"atoms_unlike_the_crystal's_by_common_neighbour_analysis_in_2.83_ang_of_line": {"other": 3}}, "at_the_core": {"ang_from_the_core's_middle": 1.3, "clean_site's_Voronoi_volume_percent_over_the_crystal's": 2.8, "nearest_atoms": "12 Nb at 2.87–3.41 Å", "ang_off_its_site": 0.03, "host_atoms_that_moved_over_0.3_bonds": 0, "Lowdin_charge_e": -0.29, "moment_added_to_the_cell_muB": 0.0, "atoms": ["Y 0.00 0.00 0.00", "Nb 1.41 -2.46 -0.46", "Nb -1.43 2.46 0.41", "Nb 1.39 2.41 0.87", "Nb 2.78 -0.02 -0.93", "Nb -0.06 0.04 -2.94", "Nb 0.01 -0.09 2.95", "Nb -1.43 -2.38 1.12", "Nb -2.79 0.02 -1.16", "Nb -1.42 -2.33 -1.76", "Nb -2.75 0.00 1.72", "Nb 2.77 0.00 1.95", "Nb 1.39 2.38 -2.01", "Nb 1.38 -2.38 2.39", "Nb -1.37 2.39 -2.43", "Nb -1.36 2.34 3.23", "Nb 1.34 -2.34 -3.28"]}, "in_the_perfect_crystal": {"nearest_atoms": "14 Nb at 2.94–3.31 Å", "ang_off_its_site": 0.0, "host_atoms_that_moved_over_0.3_bonds": 0, "Lowdin_charge_e": -0.27, "moment_added_to_the_cell_muB": 0.0, "atoms": ["Y 0.00 0.00 0.00", "Nb 0.00 0.00 -2.94", "Nb 0.00 0.00 2.94", "Nb 1.40 -2.42 -0.98", "Nb -2.79 0.00 -0.98", "Nb 2.79 0.00 0.98", "Nb -1.40 2.42 0.98", "Nb -1.40 -2.42 0.98", "Nb 1.40 2.42 -0.98", "Nb 2.70 0.00 -1.90", "Nb -2.70 0.00 1.90", "Nb -1.35 -2.34 -1.90", "Nb 1.35 -2.34 1.91", "Nb -1.35 2.35 -1.90", "Nb 1.35 2.34 1.91"]}}, "run_times": ["PBEsol relaxation of the host alone in the dipole's cell, with a search for lower electronic states, in our DFT code (405 atoms): 86 s on one H200.", "a search of a defect's sites and shapes, with the learned potential PET-MAD, 2 runs (216 to 405 atoms): 93 to 104 s each on 16 vCPUs (AMD EPYC).", "PBEsol relaxation of the defect in the dipole's cell, with a search for lower electronic states, in our DFT code, 4 runs (405 atoms): 90 to 99 s each on one H100.", "PBEsol single point of the host alone in the dipole's cell, on a finer mesh, in our DFT code (405 atoms): 27 s on one H200.", "PBEsol single point of the defect in the dipole's cell, on a finer mesh, in our DFT code (405 atoms): 31 s on one H100.", "r²SCAN single point of the defect in the dipole's cell, with a search for lower electronic states, in our DFT code (405 atoms): 155 s on one H100.", "r²SCAN single point of the host alone in the dipole's cell, with a search for lower electronic states, in our DFT code (405 atoms): 124 s on one H100.", "RPBE single point of the defect in the dipole's cell, with a search for lower electronic states, in our DFT code (405 atoms): 83 s on one H100.", "RPBE single point of the host alone in the dipole's cell, with a search for lower electronic states, in our DFT code (405 atoms): 76 s on one H200.", "PBEsol relaxation of the host alone in the perfect supercell, with a search for lower electronic states, in our DFT code (216 atoms): 707 s on 16 vCPUs (AMD EPYC).", "PBEsol relaxation of the defect in the perfect supercell, with a search for lower electronic states, in our DFT code (216 atoms): 28 s on one H100.", "PBEsol single point of the host alone in the perfect supercell, on a finer mesh, in our DFT code (216 atoms): 22 s on one H200.", "PBEsol single point of the defect in the perfect supercell, on a finer mesh, in our DFT code (216 atoms): 20 s on one H100.", "r²SCAN single point of the defect in the perfect supercell, with a search for lower electronic states, in our DFT code (216 atoms): 43 s on one H100.", "r²SCAN single point of the host alone in the perfect supercell, with a search for lower electronic states, in our DFT code (216 atoms): 1,597 s on 16 vCPUs (AMD EPYC).", "RPBE single point of the defect in the perfect supercell, with a search for lower electronic states, in our DFT code (216 atoms): 26 s on one H100.", "RPBE single point of the host alone in the perfect supercell, with a search for lower electronic states, in our DFT code (216 atoms): 891 s on 16 vCPUs (AMD EPYC)."]}